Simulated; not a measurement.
{"model": "It's a periodic stack at 0 K, which starts as one domain with abrupt, coherent interfaces, though the search may move their outermost anions. One slab of the electrode joins the film's top to the next image's bottom, which shorts the capacitor. The cell's area is 79.2 Å², each plane has 6 of the film's cations, and the electrodes are strained onto it. The alloy is one ordered arrangement, with the same composition in every layer, so its gap can differ from a random alloy's. Unless a change is named, the film starts stoichiometric, with each face ending in half of a plane of O, one for each outermost cation. Polarisation is counted from the cubic fluorite's, with every O kept between its two planes of cations.", "method": "Plane-wave PAW DFT in VASP 6.6.1 at 520 eV, with 2 irreducible k-points, Gaussian smearing of 0.15 eV and no spin. For each face the learned potential PET-MAD proposed structures, from a basin-hopping search of the registry and the outermost atoms' places, at one orientation of the electrode. Where it found several low ones, they were ranked by three DFT steps each, in a film of 6 cation planes whose middle was held as in the bulk. The whole stack's atoms and its third cell vector were then relaxed in r²SCAN+rVV10, with PET-MAD proposing the steps. Every other method is a single point on that structure. In that relaxed stack PET-MAD tried 24 places for the atom. Its lowest was relaxed in r²SCAN+rVV10, as a neutral cell. The defect repeats every 79 Å² (1.3×10¹⁴ cm⁻²), with its nearest image 5.2 Å away. A defect can trade electrons with the electrodes, and a charged one is then a sheet of charge, which can cost more than a dilute one would. The O comes from O₂ at 0 K, with no zero-point energy or correction of the molecule's binding. Where atoms took each other's sites, the defect is given where it ended. The bands' shifts are those of the electrostatic potential at the cations. A barrier is the distance from the Fermi level to the film's band edge, extrapolated to its outermost cations along the straight line of the electrostatic potential at its middle's atoms, whose slope is the field. In a polar (001) fluorite that line is fitted with a tail from each face, which falls to 31% a plane, so its field is the one that the middle would have without the faces' distortions. r²SCAN+rVV10's edges are those of a crystal that repeats the film's middle, on a Γ-centred mesh and without spin–orbit coupling. A layer's offset is null where it lacks a fifth or more of the bulk's anions.", "known_errors": "These energies have no measured values to be checked against. Faces of nearly the same energy can have very different barriers, and the search can miss a lower one. Between HfO₂, Hf₀.₅Zr₀.₅O₂ and ZrO₂ on one electrode, beyond the usual shift between those films, 30% of the barriers differed by over 0.25 eV (14% of their mean), and the worst by 2.5 eV, which can reverse the change on switching. So such a difference may come from the face that was found, and not from the film or electrode.", "numerical_checks": "The relaxation took 11 DFT points, and left a largest force of 0.042 eV/Å. A single point with spin ended with no moment over 0.05 µB.", "doubts": ["Some of these results are doubtful; see the notes after them."], "the_film's_bulk": {"lattice": "stress-free", "atoms_in_its_cell": 12, "that_cell's_r²SCAN+rVV10_edges_A": [5.245, 5.035, 5.057], "angles_deg": [90.0, 90.0, 90.0], "gaps_eV": {"r²SCAN+rVV10": 4.59, "PBEsol": 4.03, "LDA": 3.97, "RPBE": 4.14, "TASK": 5.33, "HSE06": 5.75}, "the_polar_phase's_r²SCAN+rVV10_polarisation_across_the_film_uC_per_cm2": 54.7, "its_PBEsol_optical_permittivity": 5.22}, "the_electrodes": {"crystal": "bcc W", "face": "W(110)", "r²SCAN+rVV10_bulk_a_b_c_A": [3.153, 3.153, 3.153], "principal_strains_to_fit_the_film_percent": [2.1, 0.3], "atomic_planes": 5, "atoms_in_its_first_plane": {"W": 11}}, "without_the_defect": {"outcome": "It stays polar, with 107% of the bulk's polarisation across its middle.", "r²SCAN+rVV10_barriers_at_the_bottom_and_top_eV": {"for_electrons": [1.56, 2.04], "for_holes": [3.06, 2.58]}, "r²SCAN+rVV10_upward_field_MV_per_cm": 2.7}, "r²SCAN+rVV10_surroundings": {"the_moved_or_added_atom": {"height_above_the_bottom_cation_plane_A": 16.97, "its_nearest_atoms_A": "Zr 1.99; Hf 2.04; Zr 2.14; O 2.35; O 2.38; O 2.48; O 2.55; O 2.82", "Bader_charge_e": -1.26}, "electrons_that_the_electrode's_own_atoms_gain_at_the_bottom_and_top_by_Bader": [-0.12, -0.53], "cation_planes_from_the_bottom": {"height_A": [0.0, 2.5, 5.03, 7.55, 10.07, 12.57, 15.05, 17.53], "cations'_offset_above_their_layer's_anions_A": [null, 0.31, 0.33, 0.33, 0.34, 0.34, 0.34, null], "that_offset_in_the_bulk_A": [0.29, 0.29, 0.29, 0.29, 0.29, 0.29, 0.29, 0.29], "states_at_the_Fermi_level_per_eV_and_cation": [0.098, 0.0046, 0.00024, 1.8e-05, 4.6e-05, 0.00057, 0.0073, 0.19], "cations'_mean_Bader_charge_e": [2.46, 2.67, 2.67, 2.67, 2.67, 2.67, 2.66, 2.36], "that_offset_without_the_defect_A": [null, 0.29, 0.31, 0.31, 0.31, 0.32, 0.32, null], "the_defect's_shift_of_the_bands_against_the_Fermi_level_eV": [0.06, 0.15, 0.23, 0.3, 0.33, 0.32, 0.22, -0.11]}}, "r²SCAN+rVV10_structure": {"formula": "O97Hf24Zr24W55", "cell_A": [[5.245, 0.0, 0.0], [0.005, 15.105, 0.0], [-0.355, 3.574, 31.823]], "only_these_atoms_are_printed": "those within 4.5 Å of the defect", "atoms_x_y_z_A": "O 2.07 1.77 12.87; O 1.23 4.09 13.78; O 1.26 14.08 13.81; O 3.82 3.61 13.86; O 0.41 1.85 14.82; Hf 5.04 15.05 14.91; Hf 5.01 4.96 15.01; Zr 2.31 2.63 15.03; O 3.20 0.77 15.29; O 1.24 4.12 16.26; O 1.22 14.21 16.39; O 3.92 3.66 16.45; O 3.91 13.72 16.45; O 1.78 1.91 16.97; Zr 2.75 0.21 17.33; Zr 2.68 4.99 17.56; Hf 0.13 2.89 17.65; O 4.50 1.14 17.95; O 0.75 5.69 18.09; O 2.22 1.14 19.15; W 4.13 1.27 20.11; W 3.72 4.02 20.23; W 1.38 2.64 20.27; W 1.57 14.82 20.37"}, "notes_on_the_results": {"doubts": ["The moved or added atom left the layer that it was put in, so the energy is that of the place where it ended."]}, "run_times": ["r²SCAN+rVV10 relaxation of the film's bulk crystal in VASP (12 atoms): 974 s on 32 vCPUs (AMD EPYC).", "r²SCAN+rVV10, PBEsol, LDA, RPBE, TASK band edges of the film's bulk crystal in VASP (12 atoms): 110 s on 32 vCPUs (AMD EPYC).", "HSE06 band edges of the film's bulk crystal in VASP (12 atoms): 2,856 s on 32 vCPUs (AMD EPYC).", "r²SCAN+rVV10 Berry phases and PBEsol optical permittivity of the film's bulk crystal in VASP (12 atoms): 1,084 s on 32 vCPUs (AMD EPYC).", "r²SCAN+rVV10 relaxation of an electrode's bulk crystal in VASP (2 atoms): 181 s on 16 vCPUs (AMD EPYC).", "r²SCAN+rVV10 relaxation and single points of a molecule in VASP (2 atoms): 313 s on 16 vCPUs (AMD EPYC).", "search for an interface's structure with the learned potential PET-MAD, 2 runs (127 atoms): 578 to 656 s each on 32 vCPUs (Intel Xeon).", "first relaxation of a capacitor with the learned potential PET-MAD, 8 runs (163 to 199 atoms): 20 to 67 s each on 8 vCPUs (AMD EPYC).", "r²SCAN+rVV10 relaxation of a capacitor in VASP, with steps from PET-MAD, 10 runs (163 to 200 atoms): 1,349 to 5,711 s each on 32 vCPUs (AMD EPYC, Intel Xeon).", "search for a defect's site with the learned potential PET-MAD (199 atoms): 169 s on 32 vCPUs (AMD EPYC).", "r²SCAN+rVV10 single point of a capacitor in VASP, with Bader charges by critic2, 2 runs (199 to 200 atoms): 1,793 to 2,313 s each on 32 vCPUs (AMD EPYC, Intel Xeon).", "PBEsol, LDA, RPBE single points of a capacitor in VASP, 2 runs (199 to 200 atoms): 1,621 to 1,646 s each on 32 vCPUs (AMD EPYC, Intel Xeon).", "PBEsol single point of a capacitor in VASP, 2 runs (199 to 200 atoms): 2,415 to 2,725 s each on 32 vCPUs (AMD EPYC).", "r²SCAN+rVV10 single point of a capacitor with spin in VASP, 2 runs (199 to 200 atoms): 2,469 to 3,058 s each on 32 vCPUs (AMD EPYC, Intel Xeon).", "tighter r²SCAN+rVV10 single point of a capacitor with spin in VASP (199 atoms): 4,264 s on 32 vCPUs (AMD EPYC).", "TASK single point of a capacitor in VASP (199 atoms): 2,053 s on 32 vCPUs (AMD EPYC).", "r²SCAN+rVV10 band edges and Berry phase of a crystal that repeats the film's middle in VASP (12 atoms): 81 s on 32 vCPUs (AMD EPYC)."]}